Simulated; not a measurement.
{"reaction": "Sc(CH3O)2Cl + CH3OH → Sc(CH3O)3 + HCl", "what": "Protolysis in the gas: the CH3O of CH3OH takes the place of Cl on Sc, and that leaves with its H.", "about": "One reaction of two uncharged molecules in the gas. The first is a precursor for atomic layer or chemical vapour deposition, a fragment of one or the product of its earlier exchanges, and the other a co-reactant, etchant, by-product or radical that it may meet. Such reactions run where doses overlap, and are only analogues of those on a surface. The reaction was listed by rule, so the same pair may react faster in another way, and its molecules may never have been made. Each is taken as a monomer, though some, such as BH3 and many of Al's, dimerise. Formulas show which atoms are joined, and no multiple bonds.", "method": {"program": "PySCF 2.15.1, in Gaussian basis sets with density fitting. Elements beyond Kr have scalar-relativistic core potentials, and lighter ones no relativity.", "search": "The learned potential OrbMol-v2 searched each molecule's shapes, conformers and spins. It sought the path from random guesses with the bonds half made, and by drawing the free molecules together, and followed each saddle down on both sides. Isomers of one complex are taken to interconvert freely.", "structures": "The lowest few forms of each molecule and the lowest path's saddles were relaxed in ωB97X-D3(BJ), in def2-TZVP with def2-SVP on C and H. So were that path's intermediates, and the reactants' complex and the deepest one where the potential binds them by over 34 kJ/mol, in one whole spin. That functional also gave the harmonic vibrations (by finite differences), the dipoles, the Mayer bond orders and the Hirshfeld charges, whose free atoms are spherical, spin-restricted Hartree–Fock ones.", "energies": "Single points on those structures in def2-TZVPD, with no counterpoise correction. ωB97M-V is the main method, and each molecule has the spin that is lowest in it. Open shells are unrestricted, and so is a singlet saddle, pair's complex or molecule with a partly filled d shell, where ωB97X-D3(BJ) finds that lower. Those states were tested for stability only in that functional, from which the others start. The d⁰ molecules of Cr, Ru and Os were tested too, unless a doubt says otherwise, but are taken as open shells only where all four functionals prefer that by 8 kJ/mol or more, since exact exchange favours it. Other singlet molecules are restricted and untested. r²SCAN has no exact exchange, and usually puts barriers too low. Spin–orbit coupling is left out, but for the levels of free O, OH and halogen atoms, which are from separate first-order PBE0 runs in our DFT code.", "CCSD(T)": "On restricted Hartree–Fock orbitals with a frozen core, in def2-TZVPP, plus MP2's change on going to def2-QZVPP. It isn't extrapolated to a complete basis. Transition metals' outer s and p shells, and the d shells of Ga to Br and In to I, are correlated in these valence bases with no counterpoise correction, which overbinds their saddles and complexes (by up to 26 kJ/mol, or 39%, in a few tests in MP2).", "thermal_terms": "Ideal gases at 1 bar, of rigid rotors with unscaled harmonic vibrations, each in one conformer. The entropy of modes under about 100 cm⁻¹ is damped by Grimme's formula. All the methods share these terms.", "rates": "Transition-state theory from the free reactants over each saddle, with Eckart's tunnelling. That is in series with their meeting, as hard spheres 5 Å across, and with the products' parting, by detailed balance with such a meeting (or for a single product, with its falling apart at kT/h). They're forward rates, in the limit of high pressure, with any complex in a steady state. An error of 10 kJ/mol changes one eightfold at 300 °C. The shared entropies' error can be tenfold too, and isn't in the spread."}, "known_errors": ["Against measurements on small molecules, ωB97M-V missed three of our five marks. Its reaction enthalpies are off by 7 kJ/mol on average (8%) in 27 cases with no transition metal, which passed, and by 20 (24%) in 14 with one, which missed. Its 16 rates of abstraction are off threefold on average, which passed. Its 12 other rates are off twentyfold, and their changes between like cases by 106%, which missed. The worst are its only two of transition metals: Ti(NMe2)4 with NH3 is ten million times too slow, for no known reason, and Fe(CO)4 with H2, which changes spin, 20,000 times too fast. Its 20 activation energies are off by 7 kJ/mol (42%), which missed. In that order CCSD(T), which lacks that Ti case, is off by 6%, 16%, elevenfold, eightfold and 21%. Four more cases have no calculated rate. Nearly all the rates are of silanes and germanes, and none is of Mo, W, Ru, Rh or Ir, nor of an exchange between centres, a silylation, an addition to an oxo or a transfer of O.", "In 47 random cases with a rate, most of them small, a separate search from other random starts gave one over ten times higher in 1 (2%), by 300,000 times, and over ten times lower in 2.", "DFT refines only the potential's lowest saddle for a stage, unless that fails. "], "molecules": {"Sc(CH3O)2Cl": {"spin": "singlet", "reacting_bonds": ["Sc–Cl 2.33 Å, order 0.94"], "charges_e": ["Sc +0.79"], "dipole_D": 3.81, "symmetry_number": 2}, "CH3OH": {"spin": "singlet", "reacting_bonds": ["H–O 0.96 Å, order 0.98"], "dipole_D": 1.78, "symmetry_number": 1}, "Sc(CH3O)3": {"spin": "singlet", "reacting_bonds": ["Sc–O 1.88 Å, order 0.87"], "charges_e": ["Sc +0.84"], "dipole_D": 0.02, "symmetry_number": 6}, "HCl": {"spin": "singlet", "reacting_bonds": ["H–Cl 1.28 Å, order 0.99"], "dipole_D": 1.26, "symmetry_number": 1}}, "reaction_enthalpy_at_298_K_kJ_mol": {"ωB97M-V": 44.7, "PW6B95-D3(BJ)": 44.9, "PBE0-D3(BJ)": 47.6, "r²SCAN-D4": 45.2, "CCSD(T)": 41.5, "range": "6.1 kJ/mol, 14% of their mean size", "signs": "agree"}, "of_which_zero_point_kJ_mol": -12.8, "reaction_entropy_at_298_K_J_mol_K": -10.6, "ωB97M-V_reaction_free_energy_at_1_bar_kJ_mol": {"100 °C": 49.2, "200 °C": 50.9, "300 °C": 52.6, "400 °C": 54.3}, "paths": [{"whole_spin": "singlet", "tries": 76, "path": "The lowest found. A lower one may exist.", "stages": [{"no_barrier": "On the potential the free products can fall together into the reactants' complex with no barrier. ωB97X-D3(BJ) single points at 23 places on that approach, from +2 to -181 kJ/mol over those molecules in their lowest spins, show none over 4 kJ/mol, though one between two of them wouldn't show, and that functional and basis tend to bind more than ωB97M-V does."}], "lowest_complexes_found": [{"what": "the reactants' complex", "enthalpy_over_the_free_reactants_at_298_K_kJ_mol": {"ωB97M-V": -107.8, "PW6B95-D3(BJ)": -102.4, "PBE0-D3(BJ)": -104.2, "r²SCAN-D4": -107.2, "range": "5.4 kJ/mol, 5% of their mean size", "signs": "agree"}, "entropy_at_298_K_J_mol_K": -148.2, "parting": ["Sc–Cl 2.38 Å, order 0.86", "H–O 0.97 Å, order 0.92"], "forming": ["Sc–O 2.21 Å, order 0.30", "H–Cl 2.69 Å, order 0.03"], "charge_on_the_first_reactants_atoms_e": -0.26}]}], "rates": {"no_saddle": "The methods enter only by the reaction's free energy, so their agreement says nothing of the rate's error.", "°C": [100, 200, 300, 400], "log10_rate_constant_cm3_per_molecule_and_s": {"ωB97M-V": [-16.3, -15.0, -14.1, -13.5], "PW6B95-D3(BJ)": [-16.3, -15.0, -14.1, -13.5], "PBE0-D3(BJ)": [-16.7, -15.3, -14.3, -13.7], "r²SCAN-D4": [-16.3, -15.0, -14.1, -13.5], "CCSD(T)": [-15.8, -14.6, -13.8, -13.2], "range": [0.9, 0.7, 0.5, 0.5]}, "ωB97M-V_log10_chance_per_collision": [-6.9, -5.6, -4.8, -4.2], "ωB97M-V_limited_at_300_°C_by": "the products' parting, so this is only a ceiling, and the need to line up can make the real rate far lower"}, "run_times": ["search over shapes, conformers and spins, with the learned potential OrbMol-v2, 4 runs (2 to 16 atoms): 10 to 34 s each on 4 vCPUs (AMD EPYC, Intel Xeon).", "ωB97X-D3(BJ) relaxations and vibrations, and single points in four functionals, in PySCF, 2 runs (12 to 16 atoms): 434 to 722 s each on 8 vCPUs (AMD EPYC, Intel Xeon).", "ωB97X-D3(BJ) relaxations and vibrations, and single points in four functionals, in PySCF, 2 runs (2 to 6 atoms): 8 to 31 s each on 4 vCPUs (AMD EPYC).", "search for a reaction's path, with the learned potential OrbMol-v2 (18 atoms): 470 s on 16 vCPUs (AMD EPYC).", "ωB97X-D3(BJ) single points along a path, in PySCF (18 atoms): 256 s on 8 vCPUs (AMD EPYC).", "ωB97X-D3(BJ) relaxation of a complex, its vibrations, and single points in four functionals, in PySCF (18 atoms): 1,397 s on 8 vCPUs (AMD EPYC).", "CCSD(T) in a triple-zeta basis, and MP2 in that and a quadruple-zeta one, in PySCF, 2 runs (12 to 16 atoms): 1,786 to 3,010 s each on 16 vCPUs (Intel Xeon).", "CCSD(T) in a triple-zeta basis, and MP2 in that and a quadruple-zeta one, in PySCF, 2 runs (2 to 6 atoms): 4 to 21 s each on 4 vCPUs (AMD EPYC)."]}